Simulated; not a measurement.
{"formula": "RaBe2As2", "space_group": "I4/mmm", "property": "Bader charges", "method": {"name": "r²SCAN, with Bader's analysis of the density", "program": "our DFT code", "known_error": "In our tests on over 100 crystals, our DFT code's and VASP's mean charges of an element differed by 0.01 e in the median, and by about 0.3 e at most, in perchlorates, where our DFT code's match a calculation with all the electrons."}, "notes": ["A Bader charge is not an oxidation state: in a salt it's usually smaller, and in an alloy it also counts how the atoms share the space.", "Our own script averages the atoms' charges, and gives any maximum of the density on a bond between two like atoms of a non-metal or metalloid to those atoms.", "The values leave out spin–orbit coupling.", "The remaining notes are on the crystal's structure and ground state.", "Rough estimates, from structures that learned potentials relaxed, put some other structures of this formula higher, and DFT didn't calculate them.", "Nearly all the compounds of Ra from which the hull is built are copies of like elements' compounds, so a missing competing phase is likelier than usual.", "With spin–orbit coupling a gap in r²SCAN is usually too narrow, so it needn't be nearer the real one than the gap without."], "structure": {"cell": {"a": 3.916, "c": 13.485}, "sites": [["Ra", "2a", 0, 0, 0], ["Be", "4d", 0, 0.5, 0.25], ["As", "4e", 0, 0, 0.346]], "relaxed_in": "r²SCAN", "starting_structure": "a guess, made by putting other elements into another crystal's structure, with its cell estimated from like compounds, by learned potentials and a fit to DFT's volumes"}, "values": {"mean_charges_e": {"Ra": 1.39, "Be": 1.57, "As": -2.27}, "mean_basin_volumes_Å3": {"Ra": 28.9, "Be": 2.8, "As": 34.4}}, "ground_state": {"method": "r²SCAN", "program": "our DFT code", "energy_above_hull_meV_per_atom": 0, "magnetic_order": "none"}, "notes_on_the_results": {"notes": ["The remaining notes are on the crystal's structure and ground state.", "At its size, the gap in r²SCAN is typically 20 to 40% too narrow, by our tests, and can be under half the real one."]}, "run_times": {"this_property": ["Our DFT code, r²SCAN single point with Bader charges (5 atoms, 400 k-points): 17 s on 4 vCPUs (Intel Xeon)."]}}